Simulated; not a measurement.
{"series": "incorporation of an adatom, as the crystal changes (dopant: Si; its sublattice: cation sites; face: (10-10); cover: none)", "what_changes": "the crystal", "about": "These values are gathered from the members' own records, and the series may have further members that aren't given here. A pair of members is compared in the methods that have both. The methods disagree on it if two put it in opposite orders, each by more than any stated margin, and it's otherwise too close to tell if one is within that margin. Signs are counted likewise. A percentage is null where the mean size is within the margin. Agreement between methods doesn't show that they're right.", "quantities": [{"quantity": "the incorporation energy, in eV", "methods_and_checks": ["Plane-wave PAW DFT on slabs in the DFT code, with no zero-point terms. A learned potential proposed the structures, r²SCAN+rVV10 converged them, and any other method is a single point on those. This sort of energy hasn't been checked against measurements. RPBE has no dispersion term, so can put a state that dispersion binds, as it does a large adsorbed molecule, far too high. The methods' agreement is therefore also counted without it."], "members": [{"member": "AlN", "r²SCAN+rVV10": 0.05, "HSE06-D3(BJ)": 0.12, "rev-vdW-DF2": 0.06, "RPBE": 0.14}, {"member": "GaN", "r²SCAN+rVV10": -1.49, "HSE06-D3(BJ)": -1.62, "rev-vdW-DF2": -1.67, "RPBE": -1.75}, {"member": "InN", "note": "The program warned of one of its states in HSE06-D3(BJ).", "r²SCAN+rVV10": -2.87, "HSE06-D3(BJ)": -2.74, "rev-vdW-DF2": -2.92, "RPBE": -2.93}], "agreement": {"margin": 0.03, "all methods but RPBE": {"on_each_member's_sign": {"agree": 3, "disagree": 0}, "on_each_pair's_order": {"agree": 3, "disagree": 0}}, "all methods": {"on_each_member's_sign": {"agree": 3, "disagree": 0}, "on_each_pair's_order": {"agree": 3, "disagree": 0}}, "HSE06-D3(BJ) against r²SCAN+rVV10": {"on_each_member's_sign": {"agree": 3, "disagree": 0}, "on_each_pair's_order": {"agree": 3, "disagree": 0}, "mean_difference": 0.0233, "mean_absolute_difference_as_percent_of_the_mean_size": 7.5, "mean_absolute_difference_in_changes_between_members_as_percent_of_their_mean_size": 8.9}, "rev-vdW-DF2 against r²SCAN+rVV10": {"on_each_member's_sign": {"agree": 3, "disagree": 0}, "on_each_pair's_order": {"agree": 3, "disagree": 0}, "mean_difference": -0.0733, "mean_absolute_difference_as_percent_of_the_mean_size": 5.4, "mean_absolute_difference_in_changes_between_members_as_percent_of_their_mean_size": 6.5}, "RPBE against r²SCAN+rVV10": {"on_each_member's_sign": {"agree": 3, "disagree": 0}, "on_each_pair's_order": {"agree": 3, "disagree": 0}, "mean_difference": -0.0767, "mean_absolute_difference_as_percent_of_the_mean_size": 9.3, "mean_absolute_difference_in_changes_between_members_as_percent_of_their_mean_size": 12.0}}}]}